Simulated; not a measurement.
{"series": "Local modes of Au_Si–N_Si in silicon, by charge", "what_changes": "the charge", "about": "These values are gathered from the members' own records, and the series may have further members that aren't given here. A pair of members is compared in the methods that have both. The methods disagree on it if two put it in opposite orders, each by more than any stated margin, and it's otherwise too close to tell if one is within that margin. Signs are counted likewise. A percentage is null where the mean size is within the margin. Agreement between methods doesn't show that they're right.", "quantities": [{"quantity": "the harmonic wavenumber of the highest local vibrational mode of the defect's light atoms and their neighbours, in cm⁻¹", "methods_and_checks": ["Plane-wave PAW DFT in VASP, by finite displacements, in cells of 64 to 224 sites. Each method relaxes the defect itself, on one fixed lattice. A mode counts as local only outside the host's phonon bands, so a defect with none may still vibrate faster than one whose mode lies in a gap between them. Another method's value is for the mode that is highest in r²SCAN, though it may not be that method's own highest. It's r²SCAN's value times their ratio, which may be from a smaller cell or fewer k-points. A small v is a vacancy. For modes of heavier atoms, r²SCAN passed a check against 45 measured lines in semiconductors, with none in an oxide. It found no mode for one. Its harmonic values of the rest were 2.0% off on average and 9% at worst, and its changes between defects in one host were 8% off, with the right sign in 269 of the 270 that were over 3%. HSE06 was about 2% off, and PBEsol and RPBE 3 to 4% too low."], "members": [{"member": "-1", "note": "In r²SCAN it lies 27% above the host's phonon bands. The light atom with the largest share is N (78%), which is nearest to Si at 1.84 Å and Si at 1.84 Å.", "r²SCAN": 658.0, "HSE06": 678.0, "PBEsol": 650.0, "RPBE": 643.0}, {"member": "0", "note": "In r²SCAN it lies 24% above the host's phonon bands. The light atom with the largest share is N (78%), which is nearest to Si at 1.85 Å and Si at 1.85 Å. Its spin is undecided.", "r²SCAN": 645.0, "HSE06": 668.0, "PBEsol": 631.0, "RPBE": 630.0}, {"member": "+1", "note": "In r²SCAN it lies 23% above the host's phonon bands. The light atom with the largest share is N (78%), which is nearest to Si at 1.86 Å and Si at 1.86 Å.", "r²SCAN": 639.0, "HSE06": 662.0, "PBEsol": 632.0, "RPBE": 628.0}], "agreement": {"margin": 10.0, "all methods": {"on_each_member's_sign": {"agree": 3, "disagree": 0}, "on_each_pair's_order": {"agree": 1, "disagree": 0, "too_close_to_tell": 2}}, "HSE06 against r²SCAN": {"on_each_member's_sign": {"agree": 3, "disagree": 0}, "on_each_pair's_order": {"agree": 1, "disagree": 0, "too_close_to_tell": 2}, "mean_difference": 22.0, "mean_absolute_difference_as_percent_of_the_mean_size": 3.4, "mean_absolute_difference_in_changes_between_members_as_percent_of_their_mean_size": 15.8}, "PBEsol against r²SCAN": {"on_each_member's_sign": {"agree": 3, "disagree": 0}, "on_each_pair's_order": {"agree": 2, "disagree": 0, "too_close_to_tell": 1}, "mean_difference": -9.67, "mean_absolute_difference_as_percent_of_the_mean_size": 1.5, "mean_absolute_difference_in_changes_between_members_as_percent_of_their_mean_size": 36.8}, "RPBE against r²SCAN": {"on_each_member's_sign": {"agree": 3, "disagree": 0}, "on_each_pair's_order": {"agree": 2, "disagree": 0, "too_close_to_tell": 1}, "mean_difference": -13.7, "mean_absolute_difference_as_percent_of_the_mean_size": 2.1, "mean_absolute_difference_in_changes_between_members_as_percent_of_their_mean_size": 21.1}}}]}